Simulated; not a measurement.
{"material": "Cc Cu₂SnS₃(010) on F-43m InAs(110)", "family": "junctions of semiconductors and insulators", "design": {"substrate": "InAs", "film": "Cu2SnS3", "fit": 1}, "method": "One abrupt interface between two stoichiometric slabs in vacuum, at 0 K, with the film strained to the substrate. Indices are on the axes of each space group's standard setting. Each crystal was relaxed beforehand in r²SCAN+rVV10 in VASP. The learned potential PET-MAD ranked its faces and endings, and with D3 chose the arrangement, and but for magnetic metals and some other magnets set the film's thinning and inner displacements and each slab's far face, which DFT holds as they are. r²SCAN+rVV10 in our DFT code (PAW, 480 eV, dipole correction) relaxed up to 6 Å on each side of the interface, and the same atoms of each slab alone, for up to three pairs of endings. The values are those of the pair with the highest work of separation less the cost of its two cuts, which is the potential's less what the bare slabs gain in DFT. Band edges are those of the unstrained bulk crystals in HSE06, plus any spin–orbit shift from r²SCAN in VASP, lined up by the atoms' potentials in each slab's middle, and followed to the interface along any field there.", "check_against_measurements": {"summary": "The valence offsets were compared with published measurements on 103 pairs, whatever face was measured, and the conduction offsets on 40, many of them derived from measured gaps. They were 0.91 and 0.93 eV off (root mean square). Half of the valence offsets were within 0.38 eV, but 19 missed by over 1 eV, and the worst by 3.9 eV. Sorted afterwards, those with a face that is said to be made neutral by a partly filled plane, or with a warning of a field, did no better than predicting no change, and those with a gap of over 6 eV were about 1.2 eV off. The work and the dipole are unchecked. About a fifth of the library was added after this comparison: most of its magnets, ordered alloys and semimetals, every crystal of over 24 atoms, and those with Pr, Nd or a noble gas.", "properties": {"valence offset": {"bar": "missed, with a mean error in a change of 0.92 eV, against a bar of 0.35 and 1.76 for predicting no change", "least_change_taken_as_resolved": "0.95 eV"}, "conduction offset": {"bar": "missed, with a mean error in a change of 0.70 eV, against a bar of 0.35 and 1.42 for predicting no change", "least_change_taken_as_resolved": "0.95 eV"}}}, "known_limit": "Our DFT code often warns that a k-mesh, which is shifted off Γ, lacks the crystal's symmetry. For 107 bulk crystals with that warning, the HSE06 gaps were within 0.1 eV of VASP's. Its effect on the slabs is untested.", "warnings": ["Nothing tests how far the two crystals would react in time, or whether this interface could be grown. Other faces, endings or oxygen contents can give very different values."], "caution": "Some of these results are doubtful; see the notes after them.", "substrate": {"formula": "InAs", "space_group": "F-43m", "lattice_lengths_A": [6.088, 6.088, 6.088], "face": "(110)", "cells_in_the_ending": 1, "outer_planes_before_relaxing": "InAs, InAs at 2.2 Å", "on_the_relaxed_bare_face": "each element's outermost atom lies at a depth of 0.0 Å for As and 0.7 Å for In", "hse06_gap_eV": 0.29, "r2scan_rvv10_gap_without_spin_orbit_coupling_eV": 0.12, "spin_orbit_coupling_included": true, "bare_ionisation_energy_eV": 5.13, "bare_electron_affinity_eV": 4.84}, "film": {"formula": "Cu2SnS3", "space_group": "Cc", "lattice_lengths_A": [6.613, 11.466, 6.634], "face": "(010)", "cells_in_the_ending": 1, "outer_planes_before_relaxing": "CuSnS₂, Cu₂S₂ at 1.9 Å", "on_the_relaxed_bare_face": "each element's outermost atom lies at a depth of 0.0 Å for S, 0.8 Å for Cu and 0.8 Å for Sn", "note": "The lattice lengths are the unstrained crystal's, and the bare levels the strained film's.", "hse06_gap_eV": 0.6, "r2scan_rvv10_gap_without_spin_orbit_coupling_eV": 0.04, "spin_orbit_coupling_included": true, "bare_ionisation_energy_eV": 5.67, "bare_electron_affinity_eV": 5.07}, "fit": "2 cells of Cu₂SnS₃(010) on 3 of InAs(110), with [101] along [1-1-2], in 78.6 Å² and 162 atoms; the film is strained by −2.3% and −2.7% in the plane and +2.4% along its normal", "values": {"valence_offset_eV": 0.3, "conduction_offset_eV": 0.62, "work_of_separation_J_per_m2": 0.68, "shortest_distance_across_A": 2.34, "interface_dipole_eV": 0.85, "alignment": "a broken gap (type III), with the lower conduction edge in InAs and the higher valence edge in Cu₂SnS₃"}, "standard_errors": {"valence_offset_eV": 0.2, "conduction_offset_eV": 0.2, "interface_dipole_eV": 0.2}, "definitions": {"valence_offset_eV": "The film's valence edge less the substrate's.", "conduction_offset_eV": "The film's conduction edge less the substrate's.", "work_of_separation_J_per_m2": "The energy to part the interface into two relaxed slabs, with the film still strained.", "shortest_distance_across_A": "The shortest distance between an atom of the substrate and one of the film.", "interface_dipole_eV": "How far joining raises the film's levels against the substrate's, from where a common vacuum level puts them.", "standard_errors": "Rough allowances for tied endings, a field in a slab, charge in r²SCAN's bands or a semimetal's gap on the k-mesh. They aren't statistical, and leave out the method's own error."}, "search": ["the learned potential PET-MAD, with D3's dispersion, relaxed 64 placings of 2 pairs of endings, and has a work of separation of 0.72 J/m² for this one", "InAs ends, before relaxing and in one cell of its face, in InAs, InAs at 2.2 Å", "Cu₂SnS₃ ends, before relaxing and in one cell of its face, in CuSnS₂, Cu₂S₂ at 1.9 Å"], "other_endings": ["in the same DFT with Cu₂SnS₃ ending in CuS, CuSnS₂ at 2.0 Å (the cut goes through a plane of Cu₂S₂, and leaves it partly filled, with CuS), which ranks 0.07 J/m² behind: valence offset −0.52 eV, conduction offset −0.21 eV, dipole +0.13 eV and work of separation 0.72 J/m², with a bare ionisation energy of 5.78 eV for Cu₂SnS₃ and Cu–As nearest across (its joined cell's furthest atom, of Cu, moved 0.63 Å)"], "bonding": "shortest distance across 2.34 Å (S–As, the film's atom first); contacts within 1.17 times their covalent radii and 0.7 Å of both atoms' shortest: S–As 2.5 per nm² at 2.34–2.37 Å, Cu–As 1.3 per nm² at 2.39 Å, S–In 2.5 per nm² at 2.59–2.61 Å, Sn–In 2.5 per nm² at 2.83–3.09 Å", "structure": {"cell_A": [[4.305, 6.088, 0.0], [-8.609, 6.088, 0.0], [0.0, 0.0, 60.48]], "symbols": "In As In As In As In As In As In As In As In As In As In As In As In As In As In As In As In As In As In As In As In As In As In As In As In As In As In As In As In As In As In As In As In As In As Cu S S Sn S Cu Cu S Sn S S Cu Cu S S Sn S Cu Cu S Sn S S Cu Cu S S Sn S Cu Cu S Sn S S Cu Cu S S Sn S Cu Cu S Sn S S Cu Cu S S Sn S Cu Cu S Sn S S Cu Cu S S Sn S Cu Cu S Sn S S Cu Cu S S Sn S Cu Cu S Sn S S Cu Cu S S Sn S Cu Cu S Sn S S Cu", "substrate_atoms": 66, "positions_from_the_learned_potential_A": [[-4.3, 6.52, 8.24], [-2.15, 7.81, 7.51], [-2.14, 9.12, 9.82], [-4.3, 10.64, 9.94], [-4.3, 6.11, 12.09], [-2.15, 7.64, 12.03], [-2.15, 9.13, 14.21], [-4.3, 10.65, 14.21], [-4.3, 6.09, 16.36], [-2.15, 7.61, 16.36], [-2.15, 9.13, 18.51], [-4.3, 4.57, 18.51], [-4.3, 6.09, 20.67], [-2.15, 7.61, 20.67], [-2.15, 9.13, 22.82], [-4.3, 10.65, 22.82], [-4.34, 6.08, 24.94], [-2.17, 7.56, 24.97], [-2.2, 9.1, 27.1], [-4.34, 10.55, 26.86], [-4.62, 6.1, 29.05], [-2.27, 7.42, 29.19], [0.0, 0.43, 8.24], [-6.45, 7.81, 7.51], [-6.45, 9.12, 9.82], [0.01, 4.55, 9.94], [0.0, 0.02, 12.09], [-6.45, 7.64, 12.03], [-6.46, 9.13, 14.21], [0.0, 4.57, 14.21], [-4.3, 12.18, 16.36], [-6.46, 7.61, 16.36], [2.15, 3.04, 18.51], [-4.3, 10.65, 18.51], [0.0, 0.0, 20.67], [-6.46, 7.61, 20.67], [2.15, 3.04, 22.82], [0.0, 4.57, 22.82], [-0.03, 0.07, 24.86], [-6.47, 7.62, 24.97], [2.09, 3.02, 27.12], [0.06, 4.68, 27.21], [-8.5, 6.21, 28.69], [-6.54, 7.78, 29.35], [0.0, 6.52, 8.24], [-2.15, 1.72, 7.51], [-2.14, 3.03, 9.82], [-4.3, 4.55, 9.94], [0.0, 6.11, 12.09], [-2.15, 1.55, 12.03], [-2.15, 3.04, 14.21], [-4.3, 4.57, 14.21], [-0.0, 6.09, 16.36], [2.15, 7.61, 16.36], [-2.15, 3.04, 18.51], [-0.0, 4.57, 18.51], [0.0, 6.09, 20.67], [2.15, 7.61, 20.67], [-2.15, 3.04, 22.82], [-4.3, 4.57, 22.82], [0.02, 6.12, 24.96], [-2.15, 1.6, 25.06], [-2.09, 3.19, 27.21], [-4.36, 4.48, 27.06], [0.08, 6.0, 29.5], [-2.07, 1.55, 29.36], [-6.48, 5.74, 52.32], [-6.3, 7.82, 52.96], [-4.09, 10.98, 52.97], [-3.97, 8.54, 52.9], [1.48, 4.68, 51.06], [-0.76, 8.49, 51.04], [-2.83, 5.49, 51.01], [-2.88, 7.74, 50.8], [-6.18, 5.39, 49.12], [-6.11, 7.88, 49.06], [-4.16, 10.8, 49.0], [-3.91, 8.54, 48.99], [-2.85, 5.5, 47.07], [-3.08, 7.76, 47.02], [1.43, 4.83, 46.97], [-0.8, 8.45, 46.92], [-3.95, 10.78, 45.23], [-4.0, 8.53, 45.1], [0.31, 5.48, 45.08], [-6.11, 7.74, 44.95], [3.51, 5.4, 43.26], [-2.88, 7.87, 43.21], [1.23, 4.71, 43.15], [1.46, 2.45, 43.1], [-6.07, 5.5, 41.2], [-6.3, 7.76, 41.16], [-3.96, 10.92, 41.1], [-4.03, 8.45, 41.05], [1.43, 4.69, 39.36], [-0.77, 8.53, 39.23], [-2.92, 5.48, 39.21], [-2.88, 7.74, 39.08], [-6.18, 5.4, 37.39], [-6.11, 7.87, 37.34], [-4.15, 10.8, 37.28], [-3.92, 8.54, 37.23], [-2.96, 5.57, 35.43], [-3.15, 7.8, 35.25], [1.52, 4.8, 35.29], [-0.86, 8.47, 35.24], [-3.88, 10.85, 33.44], [-4.09, 8.62, 33.33], [0.34, 5.45, 33.45], [-6.14, 7.75, 33.09], [3.7, 5.24, 31.29], [-2.78, 7.85, 31.42], [1.23, 4.75, 31.5], [1.15, 2.48, 31.43], [-0.03, 5.74, 52.32], [0.15, 7.82, 52.96], [-1.94, 4.89, 52.97], [-1.82, 2.46, 52.9], [-4.98, 4.68, 51.06], [1.39, 2.4, 51.04], [3.63, 5.49, 51.01], [-0.73, 1.65, 50.8], [0.27, 5.39, 49.12], [0.35, 7.88, 49.06], [-2.01, 4.71, 49.0], [-1.76, 2.45, 48.99], [3.61, 5.5, 47.07], [-0.92, 1.67, 47.02], [-5.03, 4.83, 46.97], [1.35, 2.36, 46.92], [-1.8, 4.69, 45.23], [-1.85, 2.44, 45.1], [-6.15, 5.48, 45.08], [0.35, 7.74, 44.95], [-2.95, 5.4, 43.26], [-0.73, 1.79, 43.21], [-5.23, 4.71, 43.15], [-0.69, 8.54, 43.1], [0.38, 5.5, 41.2], [0.15, 7.76, 41.16], [-1.8, 4.83, 41.1], [-1.88, 2.36, 41.05], [-5.03, 4.69, 39.36], [1.38, 2.44, 39.23], [3.54, 5.48, 39.21], [-0.73, 1.65, 39.08], [0.28, 5.4, 37.39], [0.35, 7.87, 37.34], [-2.0, 4.71, 37.28], [-1.77, 2.45, 37.23], [3.69, 5.5, 35.3], [-0.89, 1.65, 35.3], [-5.09, 4.86, 35.2], [1.39, 2.33, 35.15], [-1.76, 4.71, 33.75], [-1.85, 2.5, 33.42], [-6.04, 5.47, 33.11], [0.39, 7.72, 33.35], [-2.28, 5.22, 31.45], [-1.02, 1.75, 31.46], [-4.78, 4.82, 31.32], [-0.88, 8.84, 31.93]], "relaxed_positions_A": [[-4.3, 6.52, 8.24], [-2.15, 7.81, 7.51], [-2.14, 9.12, 9.82], [-4.3, 10.64, 9.94], [-4.3, 6.11, 12.09], [-2.15, 7.64, 12.03], [-2.15, 9.13, 14.21], [-4.3, 10.65, 14.21], [-4.3, 6.09, 16.36], [-2.15, 7.61, 16.36], [-2.15, 9.13, 18.51], [-4.3, 4.57, 18.51], [-4.3, 6.09, 20.67], [-2.15, 7.61, 20.67], [-2.15, 9.13, 22.82], [-4.3, 10.65, 22.82], [-4.32, 6.08, 24.95], [-2.16, 7.58, 24.96], [-2.2, 9.13, 27.09], [-4.35, 10.56, 26.84], [-4.6, 6.11, 29.07], [-2.25, 7.44, 29.14], [0.0, 0.43, 8.24], [-6.45, 7.81, 7.51], [-6.45, 9.12, 9.82], [0.01, 4.55, 9.94], [0.0, 0.02, 12.09], [-6.45, 7.64, 12.03], [-6.46, 9.13, 14.21], [0.0, 4.57, 14.21], [-4.3, 12.18, 16.36], [-6.46, 7.61, 16.36], [2.15, 3.04, 18.51], [-4.3, 10.65, 18.51], [0.0, 0.0, 20.67], [-6.46, 7.61, 20.67], [2.15, 3.04, 22.82], [0.0, 4.57, 22.82], [-0.03, 0.08, 24.87], [-6.46, 7.62, 24.96], [2.09, 3.01, 27.13], [0.06, 4.69, 27.22], [-8.48, 6.15, 28.77], [-6.53, 7.78, 29.36], [0.0, 6.52, 8.24], [-2.15, 1.72, 7.51], [-2.14, 3.03, 9.82], [-4.3, 4.55, 9.94], [0.0, 6.11, 12.09], [-2.15, 1.55, 12.03], [-2.15, 3.04, 14.21], [-4.3, 4.57, 14.21], [0.0, 6.09, 16.36], [2.15, 7.61, 16.36], [-2.15, 3.04, 18.51], [0.0, 4.57, 18.51], [0.0, 6.09, 20.67], [2.15, 7.61, 20.67], [-2.15, 3.04, 22.82], [-4.3, 4.57, 22.82], [0.03, 6.11, 24.98], [-2.16, 1.61, 25.06], [-2.08, 3.18, 27.24], [-4.34, 4.5, 27.04], [0.06, 5.94, 29.6], [-2.08, 1.51, 29.34], [-6.48, 5.71, 52.35], [-6.3, 7.8, 52.99], [-4.09, 10.95, 53.01], [-3.97, 8.52, 52.93], [1.48, 4.66, 51.09], [-0.76, 8.46, 51.07], [-2.83, 5.46, 51.05], [-2.88, 7.72, 50.83], [-6.18, 5.37, 49.16], [-6.11, 7.85, 49.09], [-4.16, 10.77, 49.03], [-3.91, 8.52, 49.02], [-2.84, 5.47, 47.11], [-3.07, 7.73, 47.06], [1.43, 4.81, 47.0], [-0.8, 8.42, 46.96], [-3.95, 10.76, 45.27], [-4.0, 8.5, 45.13], [0.31, 5.46, 45.11], [-6.11, 7.71, 44.98], [3.51, 5.38, 43.29], [-2.88, 7.85, 43.24], [1.23, 4.69, 43.18], [1.46, 2.43, 43.13], [-6.07, 5.47, 41.24], [-6.3, 7.73, 41.19], [-3.95, 10.89, 41.13], [-4.03, 8.42, 41.09], [1.43, 4.67, 39.4], [-0.77, 8.5, 39.26], [-2.92, 5.46, 39.24], [-2.88, 7.71, 39.11], [-6.18, 5.38, 37.42], [-6.11, 7.85, 37.37], [-4.15, 10.78, 37.32], [-3.92, 8.52, 37.27], [-2.97, 5.55, 35.49], [-3.16, 7.77, 35.28], [1.53, 4.78, 35.32], [-0.87, 8.44, 35.27], [-3.84, 10.85, 33.47], [-4.1, 8.63, 33.4], [0.36, 5.47, 33.49], [-6.15, 7.74, 33.11], [3.7, 5.3, 31.37], [-2.82, 7.92, 31.36], [1.28, 4.73, 31.55], [1.15, 2.45, 31.43], [-0.03, 5.71, 52.35], [0.16, 7.8, 52.99], [-1.94, 4.87, 53.01], [-1.82, 2.43, 52.93], [-4.98, 4.66, 51.09], [1.39, 2.38, 51.07], [3.63, 5.46, 51.05], [-0.72, 1.63, 50.83], [0.27, 5.37, 49.16], [0.35, 7.85, 49.09], [-2.0, 4.68, 49.03], [-1.76, 2.43, 49.02], [3.61, 5.47, 47.11], [-0.92, 1.64, 47.06], [-5.03, 4.81, 47.0], [1.35, 2.33, 46.96], [-1.8, 4.67, 45.27], [-1.85, 2.41, 45.13], [-6.15, 5.46, 45.11], [0.35, 7.71, 44.98], [-2.95, 5.38, 43.29], [-0.73, 1.76, 43.24], [-5.23, 4.69, 43.18], [-0.69, 8.52, 43.13], [0.38, 5.47, 41.24], [0.15, 7.73, 41.19], [-1.8, 4.81, 41.13], [-1.88, 2.33, 41.09], [-5.03, 4.67, 39.4], [1.38, 2.41, 39.26], [3.54, 5.46, 39.24], [-0.72, 1.63, 39.11], [0.28, 5.38, 37.42], [0.35, 7.85, 37.37], [-2.0, 4.69, 37.32], [-1.76, 2.43, 37.27], [3.69, 5.47, 35.33], [-0.9, 1.63, 35.32], [-5.09, 4.83, 35.23], [1.38, 2.31, 35.18], [-1.76, 4.72, 33.8], [-1.84, 2.5, 33.44], [-5.99, 5.46, 33.12], [0.37, 7.75, 33.35], [-2.26, 5.3, 31.53], [-1.03, 1.8, 31.45], [-4.74, 4.82, 31.31], [-0.94, 8.87, 31.96]], "largest_force_eV_per_A": 0.032}, "notes_on_the_results": {"warnings": ["r²SCAN all but closes InAs's gap, so its edges are less sure.", "r²SCAN all but closes Cu₂SnS₃'s gap, so its edges are less sure.", "In r²SCAN's narrower gaps the two crystals' bands overlap, so charge that passes between them may make the offsets too small."]}, "run_times": ["structure search with the learned potential PET-MAD and D3 (162 atoms): 436 s on 16 vCPUs (AMD EPYC).", "r²SCAN+rVV10 potentials and edges of a bulk crystal in our DFT code, 2 runs (2 to 12 atoms): 4 to 27 s each on 16 vCPUs (AMD EPYC, Intel Xeon).", "HSE06 band edges of a bulk crystal in our DFT code, 2 runs (2 to 12 atoms): 6 to 27 s each on 16 vCPUs (AMD EPYC).", "r²SCAN+rVV10 relaxation of a slab in our DFT code, 5 runs (66 to 162 atoms): 38 to 435 s each on 16 vCPUs (AMD EPYC, Intel Xeon).", "r²SCAN+rVV10 single point of a slab in our DFT code, 5 runs (66 to 162 atoms): 31 to 352 s each on 16 vCPUs (AMD EPYC, Intel Xeon)."]}